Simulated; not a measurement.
{"series": "The wires of Cu2Al3 (D513) along [2-1-10]", "what_changes": "the diameter, and with it the cross-section's shape and any surplus element", "about": "These values are gathered from the members' own records, and the series may have further members that aren't given here. A pair of members is compared in the methods that have both. The methods disagree on it if two put it in opposite orders, each by more than any stated margin, and it's otherwise too close to tell if one is within that margin. Signs are counted likewise. A percentage is null where the mean size is within the margin. Agreement between methods doesn't show that they're right.", "quantities": [{"quantity": "the ballistic conductance per area along [2-1-10], in 1/(fΩ m²)", "methods_and_checks": ["Plane-wave DFT in VASP, for perfect, free-standing cuts through the crystal, relaxed in r²SCAN in their shortest repeat, and scaled to each other method's lattice. Sizes are nominal. The ballistic conductance counts the open channels at 300 K, and isn't a resistivity. It hasn't been checked against measurements."], "members": [{"member": "0.47 nm, of Al3Cu2", "note": "It has moments in r²SCAN, unlike the bulk in these runs. r²SCAN tends to overestimate a metal's moments, so they may be too large or spurious. Only r²SCAN's values are of a state with spin, as the other methods' final runs have none, which is part of their spread. In r²SCAN two starts ended in different states of the spins, and this is the lowest that we found.", "r²SCAN": 1.18, "PBEsol": 1.24, "RPBE": 1.22}, {"member": "0.56 nm, of Al4Cu3", "note": "In r²SCAN the conductance changes by over half within 0.1 eV of the chemical potential, so a small error in the levels would move it much.", "r²SCAN": 0.751, "PBEsol": 0.828, "RPBE": 0.84}, {"member": "0.74 nm, of Al7Cu5", "note": "An atom moved by 1.7 Å from the ideal cut, so this has partly rebuilt itself, and may no longer have the named faces or the crystal's packing. In r²SCAN, PBEsol and RPBE the chemical potential is over 0.05 eV from the self-consistent run's Fermi level, so that run's k-points or smearing may be too coarse, and the work function may be as far off.", "r²SCAN": 1.0, "PBEsol": 0.971, "RPBE": 0.908}, {"member": "1.06 nm, of Al15Cu10", "note": "It has moments in r²SCAN, unlike the bulk in these runs. r²SCAN tends to overestimate a metal's moments, so they may be too large or spurious. Only r²SCAN's values are of a state with spin, as the other methods' final runs have none, which is part of their spread. In r²SCAN two starts ended in different states of the spins. ", "r²SCAN": 0.634, "PBEsol": 0.638, "RPBE": 0.598}, {"member": "1.16 nm, of Al18Cu12", "note": "It has moments in r²SCAN, unlike the bulk in these runs. r²SCAN tends to overestimate a metal's moments, so they may be too large or spurious. The methods differ by over half on the largest moment, which is part of their spread. In r²SCAN two starts ended in different states of the spins, and this is the lowest that we found.", "r²SCAN": 0.533, "PBEsol": 0.557, "RPBE": 0.555}], "agreement": {"margin": 0.02, "all methods": {"on_each_member's_sign": {"agree": 5, "disagree": 0}, "on_each_pair's_order": {"agree": 10, "disagree": 0}}, "PBEsol against r²SCAN": {"on_each_member's_sign": {"agree": 5, "disagree": 0}, "on_each_pair's_order": {"agree": 10, "disagree": 0}, "mean_difference": 0.0272, "mean_absolute_difference_as_percent_of_the_mean_size": 4.7, "mean_absolute_difference_in_changes_between_members_as_percent_of_their_mean_size": 16.1}, "RPBE against r²SCAN": {"on_each_member's_sign": {"agree": 5, "disagree": 0}, "on_each_pair's_order": {"agree": 10, "disagree": 0}, "mean_difference": 0.0046, "mean_absolute_difference_as_percent_of_the_mean_size": 6.8, "mean_absolute_difference_in_changes_between_members_as_percent_of_their_mean_size": 26.4}}}, {"quantity": "the excess energy over the bulk and any surplus element, for the nominal surface, in J/m²", "methods_and_checks": ["Plane-wave DFT in VASP, for perfect, free-standing cuts through the crystal, relaxed in r²SCAN in their shortest repeat, and scaled to each other method's lattice. Sizes are nominal. The ballistic conductance counts the open channels at 300 K, and isn't a resistivity. It hasn't been checked against measurements."], "members": [{"member": "0.47 nm, of Al3Cu2", "note": "It has moments in r²SCAN, unlike the bulk in these runs. r²SCAN tends to overestimate a metal's moments, so they may be too large or spurious. Only r²SCAN's values are of a state with spin, as the other methods' final runs have none, which is part of their spread. In r²SCAN two starts ended in different states of the spins, and this is the lowest that we found.", "r²SCAN": 1.68, "PBEsol": 1.69, "RPBE": 1.29}, {"member": "0.56 nm, of Al4Cu3", "note": "In r²SCAN the conductance changes by over half within 0.1 eV of the chemical potential, so a small error in the levels would move it much.", "r²SCAN": 1.46, "PBEsol": 1.48, "RPBE": 1.08}, {"member": "0.74 nm, of Al7Cu5", "note": "An atom moved by 1.7 Å from the ideal cut, so this has partly rebuilt itself, and may no longer have the named faces or the crystal's packing. In r²SCAN, PBEsol and RPBE the chemical potential is over 0.05 eV from the self-consistent run's Fermi level, so that run's k-points or smearing may be too coarse, and the work function may be as far off.", "r²SCAN": 1.54, "PBEsol": 1.55, "RPBE": 1.17}, {"member": "1.06 nm, of Al15Cu10", "note": "It has moments in r²SCAN, unlike the bulk in these runs. r²SCAN tends to overestimate a metal's moments, so they may be too large or spurious. Only r²SCAN's values are of a state with spin, as the other methods' final runs have none, which is part of their spread. In r²SCAN two starts ended in different states of the spins. ", "r²SCAN": 1.63, "PBEsol": 1.63, "RPBE": 1.25}, {"member": "1.16 nm, of Al18Cu12", "note": "It has moments in r²SCAN, unlike the bulk in these runs. r²SCAN tends to overestimate a metal's moments, so they may be too large or spurious. The methods differ by over half on the largest moment, which is part of their spread. In r²SCAN two starts ended in different states of the spins, and this is the lowest that we found.", "r²SCAN": 1.61, "PBEsol": 1.61, "RPBE": 1.23}], "agreement": {"margin": 0.03, "all methods": {"on_each_member's_sign": {"agree": 5, "disagree": 0}, "on_each_pair's_order": {"agree": 9, "disagree": 0, "too_close_to_tell": 1}}, "PBEsol against r²SCAN": {"on_each_member's_sign": {"agree": 5, "disagree": 0}, "on_each_pair's_order": {"agree": 9, "disagree": 0, "too_close_to_tell": 1}, "mean_difference": 0.008, "mean_absolute_difference_as_percent_of_the_mean_size": 0.5, "mean_absolute_difference_in_changes_between_members_as_percent_of_their_mean_size": 9.4}, "RPBE against r²SCAN": {"on_each_member's_sign": {"agree": 5, "disagree": 0}, "on_each_pair's_order": {"agree": 9, "disagree": 0, "too_close_to_tell": 1}, "mean_difference": -0.38, "mean_absolute_difference_as_percent_of_the_mean_size": 24.0, "mean_absolute_difference_in_changes_between_members_as_percent_of_their_mean_size": 7.5}}}]}